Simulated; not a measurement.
{"series": "Diffusion of Na along interfaces of Mo (bcc)", "what_changes": "the liner or cap", "about": "These values are gathered from the members' own records, and the series may have further members that aren't given here. A pair of members is compared in the methods that have both. The methods disagree on it if two put it in opposite orders, each by more than any stated margin, and it's otherwise too close to tell if one is within that margin. Signs are counted likewise. A percentage is null where the mean size is within the margin. Agreement between methods doesn't show that they're right.", "quantities": [{"quantity": "activation energy in the easiest direction, in eV", "methods_and_checks": ["r²SCAN forms and saddles in the DFT code, from a learned potential's search, with the other methods as single points on those structures, scaled to their own lattices. They're at 0 K, with one defect in a small periodic cell. Each activation energy counts from the lowest state in its own cell, so an interface that binds the mover can have a higher one than the crystal and still carry more. H, B, C, N and O were made to travel only as interstitials. Guests weren't tried inside the liner or cap. This sort missed its lab check, of activation energies along wires' interfaces. Differences between liners or caps were off by 0.39 eV, or 128% of their measured size. Real liners and caps are often amorphous, and ours are crystals."], "members": [{"member": "coincidence interface of Mo(001) with TiN(001)", "r²SCAN": 2.09, "PBEsol": 2.07, "RPBE": 1.95}, {"member": "coincidence interface of Mo(110) with Ti-terminated TiN(111)", "r²SCAN": 3.99, "PBEsol": 3.87, "RPBE": 3.59}, {"member": "coincidence interface of Mo(110) with β-Si3N4(0001)", "note": "For Na as an interstitial, or on a site beside an interstitial Mo atom, at the interface: it probably lies lower just beyond the searched zone, so it may not stay at the interface.", "r²SCAN": 4.5, "PBEsol": 4.51, "RPBE": 4.16}], "agreement": {"margin": 0.05, "all methods": {"on_each_member's_sign": {"agree": 3, "disagree": 0}, "on_each_pair's_order": {"agree": 3, "disagree": 0}}, "PBEsol against r²SCAN": {"on_each_member's_sign": {"agree": 3, "disagree": 0}, "on_each_pair's_order": {"agree": 3, "disagree": 0}, "mean_difference": -0.0433, "mean_absolute_difference_as_percent_of_the_mean_size": 1.4, "mean_absolute_difference_in_changes_between_members_as_percent_of_their_mean_size": 5.4}, "RPBE against r²SCAN": {"on_each_member's_sign": {"agree": 3, "disagree": 0}, "on_each_pair's_order": {"agree": 3, "disagree": 0}, "mean_difference": -0.293, "mean_absolute_difference_as_percent_of_the_mean_size": 8.3, "mean_absolute_difference_in_changes_between_members_as_percent_of_their_mean_size": 10.8}}}, {"quantity": "segregation energy of the lowest state, in eV (negative where it's bound)", "methods_and_checks": ["r²SCAN forms and saddles in the DFT code, from a learned potential's search, with the other methods as single points on those structures, scaled to their own lattices. They're at 0 K, with one defect in a small periodic cell. Each activation energy counts from the lowest state in its own cell, so an interface that binds the mover can have a higher one than the crystal and still carry more. H, B, C, N and O were made to travel only as interstitials. Guests weren't tried inside the liner or cap. This sort missed its lab check, of activation energies along wires' interfaces. Differences between liners or caps were off by 0.39 eV, or 128% of their measured size. Real liners and caps are often amorphous, and ours are crystals."], "members": [{"member": "coincidence interface of Mo(001) with TiN(001)", "r²SCAN": -1.82, "PBEsol": -1.68, "RPBE": -1.72}, {"member": "coincidence interface of Mo(110) with Ti-terminated TiN(111)", "r²SCAN": -0.03, "PBEsol": -0.03, "RPBE": -0.06}, {"member": "coincidence interface of Mo(110) with β-Si3N4(0001)", "note": "For Na as an interstitial, or on a site beside an interstitial Mo atom, at the interface: it probably lies lower just beyond the searched zone, so it may not stay at the interface.", "r²SCAN": -2.77, "PBEsol": -2.52, "RPBE": -2.63}], "agreement": {"margin": 0.05, "all methods": {"on_each_member's_sign": {"agree": 2, "disagree": 0, "too_close_to_tell": 1}, "on_each_pair's_order": {"agree": 3, "disagree": 0}}, "PBEsol against r²SCAN": {"on_each_member's_sign": {"agree": 2, "disagree": 0, "too_close_to_tell": 1}, "on_each_pair's_order": {"agree": 3, "disagree": 0}, "mean_difference": 0.13, "mean_absolute_difference_as_percent_of_the_mean_size": 8.4, "mean_absolute_difference_in_changes_between_members_as_percent_of_their_mean_size": 9.1}, "RPBE against r²SCAN": {"on_each_member's_sign": {"agree": 2, "disagree": 0, "too_close_to_tell": 1}, "on_each_pair's_order": {"agree": 3, "disagree": 0}, "mean_difference": 0.07, "mean_absolute_difference_as_percent_of_the_mean_size": 5.8, "mean_absolute_difference_in_changes_between_members_as_percent_of_their_mean_size": 6.2}}}, {"quantity": "activation energy in the easiest direction less the perfect crystal's, in eV", "methods_and_checks": ["r²SCAN forms and saddles in the DFT code, from a learned potential's search, with the other methods as single points on those structures, scaled to their own lattices. They're at 0 K, with one defect in a small periodic cell. Each activation energy counts from the lowest state in its own cell, so an interface that binds the mover can have a higher one than the crystal and still carry more. H, B, C, N and O were made to travel only as interstitials. Guests weren't tried inside the liner or cap. This sort missed its lab check, of activation energies along wires' interfaces. Differences between liners or caps were off by 0.39 eV, or 128% of their measured size. Real liners and caps are often amorphous, and ours are crystals."], "members": [{"member": "coincidence interface of Mo(001) with TiN(001)", "r²SCAN": -2.05, "PBEsol": -1.94, "RPBE": -1.77}, {"member": "coincidence interface of Mo(110) with Ti-terminated TiN(111)", "r²SCAN": -0.16, "PBEsol": -0.15, "RPBE": -0.13}, {"member": "coincidence interface of Mo(110) with β-Si3N4(0001)", "note": "For Na as an interstitial, or on a site beside an interstitial Mo atom, at the interface: it probably lies lower just beyond the searched zone, so it may not stay at the interface.", "r²SCAN": 0.35, "PBEsol": 0.49, "RPBE": 0.44}], "agreement": {"margin": 0.05, "all methods": {"on_each_member's_sign": {"agree": 3, "disagree": 0}, "on_each_pair's_order": {"agree": 3, "disagree": 0}}, "PBEsol against r²SCAN": {"on_each_member's_sign": {"agree": 3, "disagree": 0}, "on_each_pair's_order": {"agree": 3, "disagree": 0}, "mean_difference": 0.0867, "mean_absolute_difference_as_percent_of_the_mean_size": 10.2, "mean_absolute_difference_in_changes_between_members_as_percent_of_their_mean_size": 5.4}, "RPBE against r²SCAN": {"on_each_member's_sign": {"agree": 3, "disagree": 0}, "on_each_pair's_order": {"agree": 3, "disagree": 0}, "mean_difference": 0.133, "mean_absolute_difference_as_percent_of_the_mean_size": 15.6, "mean_absolute_difference_in_changes_between_members_as_percent_of_their_mean_size": 10.4}}}, {"quantity": "activation energy of that mover's dilute flux in the easiest direction less the perfect crystal's, in eV (with the segregation energy counted)", "methods_and_checks": ["r²SCAN forms and saddles in the DFT code, from a learned potential's search, with the other methods as single points on those structures, scaled to their own lattices. They're at 0 K, with one defect in a small periodic cell. Each activation energy counts from the lowest state in its own cell, so an interface that binds the mover can have a higher one than the crystal and still carry more. H, B, C, N and O were made to travel only as interstitials. Guests weren't tried inside the liner or cap. This sort missed its lab check, of activation energies along wires' interfaces. Differences between liners or caps were off by 0.39 eV, or 128% of their measured size. Real liners and caps are often amorphous, and ours are crystals."], "members": [{"member": "coincidence interface of Mo(001) with TiN(001)", "r²SCAN": -3.87, "PBEsol": -3.62, "RPBE": -3.49}, {"member": "coincidence interface of Mo(110) with Ti-terminated TiN(111)", "r²SCAN": -0.19, "PBEsol": -0.18, "RPBE": -0.19}, {"member": "coincidence interface of Mo(110) with β-Si3N4(0001)", "note": "For Na as an interstitial, or on a site beside an interstitial Mo atom, at the interface: it probably lies lower just beyond the searched zone, so it may not stay at the interface.", "r²SCAN": -2.42, "PBEsol": -2.03, "RPBE": -2.2}], "agreement": {"margin": 0.05, "all methods": {"on_each_member's_sign": {"agree": 3, "disagree": 0}, "on_each_pair's_order": {"agree": 3, "disagree": 0}}, "PBEsol against r²SCAN": {"on_each_member's_sign": {"agree": 3, "disagree": 0}, "on_each_pair's_order": {"agree": 3, "disagree": 0}, "mean_difference": 0.217, "mean_absolute_difference_as_percent_of_the_mean_size": 10.0, "mean_absolute_difference_in_changes_between_members_as_percent_of_their_mean_size": 10.3}, "RPBE against r²SCAN": {"on_each_member's_sign": {"agree": 3, "disagree": 0}, "on_each_pair's_order": {"agree": 3, "disagree": 0}, "mean_difference": 0.2, "mean_absolute_difference_as_percent_of_the_mean_size": 9.3, "mean_absolute_difference_in_changes_between_members_as_percent_of_their_mean_size": 10.3}}}]}